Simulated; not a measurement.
{"material": "amorphous Si₈₉Sc₁₁ oxide", "family": "silicate, aluminate and oxynitride glasses", "design": {"Al": 0, "Mg": 0, "Sr": 0, "La": 0, "Y": 0, "Sc": 11, "Ta": 0, "Ti": 0, "nitrogen": 0}, "nominal_atomic_percent": {"Si": 30.22, "Sc": 3.73, "O": 66.04}, "method": "One small cell of this glass, which a learned potential quenched from the melt. r²SCAN in the DFT code relaxed the atoms without spin, in a cell whose volume the potential had set, and HSE06 was run on the result. A gap lies between a cell's highest filled and lowest empty levels at Γ, so tail and defect states count. The formation energy is from the elements' crystals and O₂ and N₂ molecules, with no correction. The quench is many orders of magnitude faster than any real melt's, and the glass has no hydrogen or pores, so a deposited film may be denser or lighter. This composition may crystallise or unmix when it is really melted.", "check_against_measurements": "None of these values has been checked against measurements.", "atoms_in_the_cell": {"O": 54, "Sc": 4, "Si": 24}, "shows_crystalline_order": false, "formation_energy_ev_per_atom": -2.994, "r2scan_gap_ev": 4.462, "hse06_gap_ev": 5.896, "relaxation": {"converged": true, "steps": 9, "energy_change_ev": -0.112, "largest_force_left_ev_per_angstrom": 0.017}, "structure_from_the_learned_potential": {"cubic_cell_side_angstrom": 10.695, "positions_angstrom": {"O": [[10.283, 5.315, 2.732], [5.184, 1.903, 6.291], [7.762, 2.314, 5.961], [8.106, 3.994, 9.296], [7.569, 6.289, 8.368], [1.6, 6.281, 1.641], [0.79, 0.024, 10.372], [9.956, 2.132, 9.723], [9.771, 1.738, 1.95], [1.913, 4.499, 3.713], [3.54, 10.351, 10.627], [7.636, 2.084, 0.334], [4.814, 5.076, 1.861], [9.058, 4.638, 6.934], [6.443, 4.187, 7.164], [2.654, 8.843, 5.921], [6.862, 9.554, 1.594], [3.087, 3.346, 5.797], [9.891, 8.39, 8.668], [5.785, 5.57, 10.206], [7.299, 1.215, 2.786], [1.171, 3.702, 1.327], [4.211, 2.21, 0.186], [8.039, 3.678, 2.383], [7.978, 10.614, 6.07], [9.533, 0.057, 7.974], [1.829, 2.343, 9.62], [2.643, 6.09, 5.616], [3.892, 2.859, 8.275], [8.726, 9.838, 10.474], [5.457, 7.695, 8.753], [10.041, 2.085, 6.804], [7.231, 9.492, 8.432], [1.893, 8.795, 1.283], [5.977, 3.757, 4.597], [1.369, 7.458, 9.84], [6.245, 8.584, 6.265], [7.385, 7.566, 10.69], [3.7, 6.993, 0.36], [4.898, 0.499, 2.172], [9.602, 3.547, 4.539], [2.305, 0.834, 1.596], [7.719, 1.599, 8.379], [8.394, 8.471, 4.694], [6.234, 9.971, 4.126], [0.773, 4.265, 6.158], [4.442, 9.792, 7.71], [9.175, 8.193, 1.852], [1.048, 7.263, 7.232], [0.639, 7.554, 4.588], [2.717, 0.861, 6.897], [3.374, 4.542, 10.266], [8.064, 5.756, 3.773], [1.64, 9.614, 8.165]], "Sc": [[0.56, 1.993, 0.686], [6.283, 4.835, 3.099], [0.595, 1.039, 8.54], [9.573, 7.43, 3.611]], "Si": [[1.161, 4.908, 2.34], [0.789, 8.173, 8.513], [7.259, 9.412, 5.28], [1.725, 7.459, 5.756], [2.133, 4.567, 5.319], [8.357, 2.432, 9.617], [3.301, 3.018, 9.763], [5.839, 8.921, 7.781], [8.236, 2.091, 1.84], [4.409, 5.516, 0.367], [8.508, 1.184, 6.961], [7.767, 4.763, 7.909], [2.012, 10.21, 0.562], [3.899, 0.874, 0.999], [3.7, 2.237, 6.804], [9.997, 3.607, 6.123], [6.332, 3.04, 5.986], [8.08, 8.769, 0.849], [2.142, 7.343, 0.578], [2.94, 9.903, 7.127], [6.564, 6.802, 9.537], [8.793, 9.588, 8.874], [6.338, 10.622, 2.672], [9.04, 4.518, 3.404]]}}, "structure_relaxed_by_dft": {"cubic_cell_side_angstrom": 10.695, "positions_angstrom": {"O": [[10.274, 5.277, 2.703], [5.189, 1.915, 6.277], [7.756, 2.306, 5.934], [8.139, 3.991, 9.3], [7.573, 6.285, 8.37], [1.59, 6.26, 1.629], [0.755, 10.689, 10.393], [9.957, 2.134, 9.76], [9.756, 1.818, 1.95], [1.896, 4.54, 3.746], [3.531, 10.311, 10.601], [7.623, 2.102, 0.323], [4.827, 5.069, 1.86], [9.044, 4.641, 6.919], [6.453, 4.17, 7.183], [2.664, 8.822, 5.93], [6.905, 9.506, 1.68], [3.093, 3.359, 5.8], [9.891, 8.404, 8.715], [5.78, 5.581, 10.196], [7.296, 1.223, 2.771], [1.252, 3.668, 1.376], [4.225, 2.183, 0.163], [7.991, 3.698, 2.398], [8.021, 10.596, 6.085], [9.54, 0.071, 8.013], [1.838, 2.32, 9.646], [2.63, 6.08, 5.676], [3.889, 2.851, 8.267], [8.692, 9.862, 10.496], [5.454, 7.691, 8.721], [10.02, 2.081, 6.804], [7.248, 9.465, 8.428], [1.896, 8.776, 1.295], [5.959, 3.798, 4.616], [1.406, 7.479, 9.831], [6.274, 8.586, 6.244], [7.366, 7.596, 10.671], [3.7, 6.976, 0.365], [4.913, 0.461, 2.118], [9.582, 3.564, 4.541], [2.311, 0.803, 1.563], [7.717, 1.622, 8.361], [8.345, 8.529, 4.562], [6.19, 10.06, 4.17], [0.76, 4.231, 6.174], [4.464, 9.797, 7.69], [9.218, 8.148, 1.801], [0.999, 7.286, 7.225], [0.641, 7.522, 4.584], [2.741, 0.85, 6.869], [3.387, 4.521, 10.266], [8.072, 5.777, 3.758], [1.659, 9.626, 8.17]], "Sc": [[0.575, 1.997, 0.739], [6.279, 4.879, 3.126], [0.578, 1.057, 8.597], [9.568, 7.448, 3.59]], "Si": [[1.156, 4.893, 2.355], [0.785, 8.187, 8.519], [7.253, 9.444, 5.252], [1.71, 7.45, 5.764], [2.113, 4.571, 5.347], [8.359, 2.426, 9.61], [3.302, 2.995, 9.76], [5.855, 8.917, 7.759], [8.215, 2.124, 1.829], [4.413, 5.505, 0.368], [8.51, 1.19, 6.953], [7.777, 4.755, 7.92], [2.011, 10.177, 0.541], [3.9, 0.836, 0.958], [3.702, 2.235, 6.793], [9.973, 3.601, 6.117], [6.337, 3.048, 5.99], [8.093, 8.761, 0.859], [2.142, 7.332, 0.583], [2.952, 9.898, 7.119], [6.56, 6.812, 9.521], [8.796, 9.6, 8.902], [6.341, 10.624, 2.681], [9.029, 4.522, 3.396]]}}, "run_times": ["a learned potential's quench at 7 K/ps in LAMMPS, 4 melts to a run, 4 runs (398 to 400 atoms): 3,763 to 4,886 s each on 4 vCPUs (AMD EPYC).", "a learned potential's quench of 6 small cells in LAMMPS (80 atoms): 263 s on 4 vCPUs (AMD EPYC).", "r²SCAN relaxation, 6 runs (80 to 82 atoms): 25 to 117 s each on 16 vCPUs (AMD EPYC).", "r²SCAN single point, 6 runs (80 to 82 atoms): 6 to 13 s each on 16 vCPUs (AMD EPYC).", "HSE06 single point, 6 runs (80 to 82 atoms): 15 to 21 s each on 16 vCPUs (AMD EPYC)."]}